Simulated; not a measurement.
{"material": "P6₃/mmc Ti(0001) on R3m InSe(0001)", "family": "metals on semiconductors and insulators", "design": {"substrate": "InSe R3m", "film": "Ti", "fit": 1}, "method": "One abrupt interface between two stoichiometric slabs in vacuum, at 0 K, with the film strained to the substrate. Indices are on the axes of each space group's standard setting. Each crystal was relaxed beforehand in r²SCAN+rVV10 in VASP. The learned potential PET-MAD ranked its faces and endings, and with D3 chose the arrangement, and but for magnetic metals and some other magnets set the film's thinning and inner displacements and each slab's far face, which DFT holds as they are. r²SCAN+rVV10 in our DFT code (PAW, 480 eV, dipole correction) relaxed up to 6 Å on each side of the interface, and the same atoms of each slab alone, for up to three pairs of endings. The values are those of the pair with the highest work of separation less the cost of its two cuts, which is the potential's less what the bare slabs gain in DFT. Band edges are those of the unstrained bulk crystals in HSE06, plus any spin–orbit shift from r²SCAN in VASP, lined up by the atoms' potentials in each slab's middle, and followed to the interface along any field there.", "check_against_measurements": {"summary": "The barriers were compared with published measurements on 249 pairs, whatever face was measured and with a pair's two barriers related by its measured gap, and were 0.45 eV off for electrons and 0.53 for holes (root mean square), with the largest misses on wide gaps. Their differences between two substrates under one metal beat predicting none, though for electrons only narrowly without the gaps of over 5 eV, but those between two metals on one substrate didn't: they were 0.44 eV off against 0.38, though 70% of those measured at 0.2 eV or more had the right sign. The works were compared with those of 62 pairs, mostly from liquid drops on ceramics or glass and then raised by 28% (the median by which the solid metals' calculated surface energies exceed their liquids' measured surface tensions), and were 0.76 J/m² too high on average, most of all on nitrides, SiC and diamond, and their differences were worse than predicting none (1.04 against 0.54 J/m²). The dipole is unchecked. Where two metals' barriers were calculated to differ by 0.65 eV or more, the measured difference was typically a third of that, so a ranking of metals is the calculation's, and may not hold in real contacts. The 25 electron barriers that were calculated at 0.6 eV or less, with 1.5 eV or more for holes, were 0.5 eV too low on average. About a fifth of the library was added after this comparison: most of its magnets, ordered alloys and semimetals, every crystal of over 24 atoms, and those with Pr, Nd or a noble gas. Eleven electron barriers with those metals, seven of them Cr's, were then 0.77 eV off, or 0.43 without Cr on BN, which was 2.2 eV too low. Three more were stopped unfinished.", "properties": {"electron barrier": {"bar": "missed, with an error in a change of substrate of 0.63 eV, against a bar of 0.40 and 1.31 for predicting no change", "least_change_taken_as_resolved": "0.65 eV"}, "hole barrier": {"bar": "missed, with an error in a change of substrate of 0.80 eV, against a bar of 0.40 and 1.71 for predicting no change", "least_change_taken_as_resolved": "0.8 eV"}}, "failed": {"a barrier's change between two metals on one substrate": "an error of 0.44 eV, against a bar of 0.40 and 0.38 for predicting no change", "work of separation": "an error in a change of 1.04 J/m², against a bar of 0.45 and 0.54 for predicting no change"}}, "warnings": ["Nothing tests whether the two crystals would react, or whether this interface could be grown. Other faces, endings or oxygen contents can give very different values."], "caution": "Some of these results are doubtful; see the notes after them.", "substrate": {"formula": "InSe", "space_group": "R3m", "lattice_lengths_A": [4.022, 4.022, 25.297], "face": "(0001)", "cells_in_the_ending": 1, "outer_planes_before_relaxing": "Se, In at 1.3 Å", "hse06_gap_eV": 1.12, "r2scan_rvv10_gap_without_spin_orbit_coupling_eV": 0.8, "spin_orbit_coupling_included": true, "bare_ionisation_energy_eV": 5.68, "bare_electron_affinity_eV": 4.55}, "film": {"formula": "Ti", "space_group": "P6_3/mmc", "lattice_lengths_A": [2.93, 2.93, 4.638], "face": "(0001)", "cells_in_the_ending": 1, "outer_planes_before_relaxing": "Ti, Ti at 2.3 Å", "note": "The lattice lengths are the unstrained crystal's, and the bare levels the strained film's.", "bare_work_function_eV": 4.65}, "fit": "13 cells of Ti(0001) on 7 of InSe(0001), with [2-750] along [41-50], in 98.1 Å² and 149 atoms; the film is strained by +0.7% and +0.7% in the plane and −0.4% along its normal", "values": {"electron_barrier_eV": 0.82, "hole_barrier_eV": 0.3, "work_of_separation_J_per_m2": 2.3, "shortest_distance_across_A": 2.45, "interface_dipole_eV": -0.72}, "standard_errors": {}, "definitions": {"electron_barrier_eV": "The substrate's conduction edge less the Fermi level.", "hole_barrier_eV": "The Fermi level less the substrate's valence edge.", "work_of_separation_J_per_m2": "The energy to part the interface into two relaxed slabs, with the film still strained.", "shortest_distance_across_A": "The shortest distance between an atom of the substrate and one of the film.", "interface_dipole_eV": "How far joining raises the film's levels against the substrate's, from where a common vacuum level puts them."}, "search": ["the learned potential PET-MAD, with D3's dispersion, relaxed 32 placings, and has a work of separation of 2.48 J/m² for this one", "InSe ends, before relaxing and in one cell of its face, in Se, In at 1.3 Å", "Ti ends, before relaxing and in one cell of its face, in Ti, Ti at 2.3 Å"], "other_endings": [], "bonding": "shortest distance across 2.45 Å (Ti–Se, the film's atom first); contacts within 1.17 times their covalent radii and 0.7 Å of both atoms' shortest: Ti–Se 25.5 per nm² at 2.45–3.09 Å, Ti–In 2.0 per nm² at 2.77–2.86 Å", "structure": {"cell_A": [[-2.011, 10.449, 0.0], [-8.044, -6.966, 0.0], [0.0, 0.0, 48.0]], "symbols": "Se In In Se Se In In Se Se In In Se Se In In Se Se In In Se Se In In Se Se In In Se Se In In Se Se In In Se Se In In Se Se In In Se Se In In Se Se In In Se Se In In Se Se In In Se Se In In Se Se In In Se Se In In Se Se In In Se Se In In Se Se In In Se Ti Ti Ti Ti Ti Ti Ti Ti Ti Ti Ti Ti Ti Ti Ti Ti Ti Ti Ti Ti Ti Ti Ti Ti Ti Ti Ti Ti Ti Ti Ti Ti Ti Ti Ti Ti Ti Ti Ti Ti Ti Ti Ti Ti Ti Ti Ti Ti Ti Ti Ti Ti Ti Ti Ti Ti Ti Ti Ti Ti Ti Ti Ti Ti Ti", "substrate_atoms": 84, "positions_from_the_learned_potential_A": [[-4.02, 0.01, 7.28], [-6.03, -1.15, 8.55], [-6.03, -1.16, 11.35], [-4.02, 6.97, 12.62], [-6.03, -1.16, 15.72], [-4.02, -2.32, 16.99], [-4.02, -2.32, 19.78], [-6.03, -1.16, 21.05], [-4.02, -2.32, 24.16], [-6.05, -3.5, 25.47], [-8.81, 0.53, 29.45], [-4.58, -2.11, 29.9], [-6.03, 3.49, 7.28], [-8.04, 2.33, 8.55], [-8.04, 2.32, 11.35], [-4.02, 0.0, 12.62], [-8.04, 2.32, 15.72], [-6.03, 1.16, 16.99], [-6.03, 1.16, 19.78], [-8.04, 2.32, 21.05], [-6.03, 1.16, 24.16], [-8.03, -0.0, 25.5], [-8.17, 2.54, 27.51], [-5.9, 1.46, 29.68], [-2.01, 3.49, 7.28], [-4.02, 2.33, 8.55], [-4.02, 2.32, 11.35], [-0.0, 0.0, 12.62], [-4.02, 2.32, 15.72], [-2.01, 1.16, 16.99], [-2.01, 1.16, 19.78], [-4.02, 2.32, 21.05], [-2.01, 1.16, 24.16], [-4.04, -0.01, 25.45], [-4.1, 2.19, 27.61], [-1.98, 1.2, 29.75], [-4.02, 6.97, 7.28], [-6.03, 5.81, 8.55], [-6.03, 5.81, 11.35], [-2.01, 3.48, 12.62], [-6.03, 5.81, 15.72], [-4.02, 4.64, 16.99], [-4.02, 4.64, 19.78], [-6.03, 5.81, 21.05], [-4.02, 4.64, 24.16], [-6.06, 3.48, 25.49], [-6.19, 6.26, 27.82], [-3.4, 4.28, 29.89], [-6.03, -3.48, 7.28], [-8.04, -4.64, 8.55], [-8.04, -4.64, 11.35], [-6.03, 3.48, 12.62], [-8.04, -4.64, 15.72], [-8.04, 4.64, 16.99], [-8.04, 4.64, 19.78], [-8.04, -4.64, 21.05], [-8.04, 4.64, 24.16], [-0.01, 0.0, 25.41], [-7.99, -4.57, 27.63], [-8.08, 4.71, 29.69], [-8.04, 0.01, 7.28], [-2.01, 5.81, 8.55], [-2.01, 5.81, 11.35], [-6.03, -3.48, 12.62], [-2.01, 5.81, 15.72], [-8.04, -2.32, 16.99], [-8.04, -2.32, 19.78], [-2.01, 5.81, 21.05], [-8.04, -2.32, 24.16], [-2.0, 3.51, 25.47], [-2.12, 5.74, 27.56], [-7.85, -2.66, 29.69], [-8.04, -6.96, 7.28], [-2.01, -1.15, 8.55], [-2.01, -1.16, 11.35], [-8.04, 0.0, 12.62], [-2.01, -1.16, 15.72], [-2.01, 8.13, 16.99], [-2.01, 8.13, 19.78], [-2.01, -1.16, 21.05], [-2.01, 8.13, 24.16], [-4.01, 6.95, 25.47], [-2.1, -1.01, 27.66], [-3.49, 7.96, 30.16], [-8.96, -1.78, 40.72], [-7.41, -1.06, 38.56], [-8.95, -1.78, 36.21], [-7.61, -1.08, 33.89], [-1.23, 5.11, 31.55], [-2.62, 2.78, 40.72], [-1.06, 3.49, 38.56], [-2.61, 2.78, 36.21], [-0.99, 3.41, 33.8], [-2.73, 2.66, 31.74], [-7.73, -4.46, 40.72], [-6.17, -3.74, 38.56], [-7.72, -4.46, 36.21], [-6.23, -3.78, 33.78], [-7.82, -4.6, 31.38], [-4.32, 0.37, 40.72], [-2.77, 1.08, 38.56], [-4.31, 0.37, 36.21], [-2.75, 0.83, 33.8], [-4.25, 0.31, 31.3], [-1.38, 0.1, 40.72], [-7.87, -6.15, 38.56], [-1.37, 0.1, 36.21], [-7.86, -6.19, 33.79], [-1.24, -0.24, 31.62], [-8.5, 3.31, 40.72], [-6.94, 4.03, 38.56], [-8.49, 3.31, 36.21], [-6.85, 4.1, 33.77], [-8.34, 3.17, 31.66], [-6.02, -2.04, 40.72], [-4.47, -1.33, 38.56], [-6.01, -2.05, 36.21], [-4.75, -1.21, 33.88], [-6.32, -2.01, 31.63], [-3.09, -2.31, 40.72], [-3.54, 8.85, 38.56], [-3.07, -2.31, 36.21], [-3.49, 8.83, 34.05], [-3.16, -2.12, 31.96], [-2.16, 7.87, 40.72], [-8.64, 1.62, 38.56], [-2.15, 7.87, 36.21], [-8.49, 1.71, 34.06], [-1.87, 7.81, 32.04], [-7.26, 0.64, 40.72], [-5.7, 1.35, 38.56], [-7.25, 0.63, 36.21], [-5.51, 1.49, 33.77], [-7.12, 0.62, 31.82], [-6.8, 5.73, 40.72], [-5.24, 6.44, 38.56], [-6.79, 5.72, 36.21], [-5.35, 6.46, 33.96], [-6.79, 5.98, 31.51], [-3.86, 5.46, 40.72], [-2.3, 6.17, 38.56], [-3.85, 5.46, 36.21], [-2.35, 6.07, 33.97], [-4.0, 5.79, 31.72], [-5.56, 3.05, 40.72], [-4.0, 3.76, 38.56], [-5.55, 3.04, 36.21], [-3.99, 3.83, 33.89], [-5.39, 3.22, 31.45]], "relaxed_positions_A": [[-4.02, 0.01, 7.28], [-6.03, -1.15, 8.55], [-6.03, -1.16, 11.35], [-4.02, 6.97, 12.62], [-6.03, -1.16, 15.72], [-4.02, -2.32, 16.99], [-4.02, -2.32, 19.78], [-6.03, -1.16, 21.05], [-4.02, -2.32, 24.16], [-6.06, -3.49, 25.46], [-8.88, 0.72, 29.52], [-4.64, -2.12, 29.9], [-6.03, 3.49, 7.28], [-8.04, 2.33, 8.55], [-8.04, 2.32, 11.35], [-4.02, 0.0, 12.62], [-8.04, 2.32, 15.72], [-6.03, 1.16, 16.99], [-6.03, 1.16, 19.78], [-8.04, 2.32, 21.05], [-6.03, 1.16, 24.16], [-8.01, -0.01, 25.49], [-8.11, 2.48, 27.44], [-5.93, 1.44, 29.75], [-2.01, 3.49, 7.28], [-4.02, 2.33, 8.55], [-4.02, 2.32, 11.35], [0.0, 0.0, 12.62], [-4.02, 2.32, 15.72], [-2.01, 1.16, 16.99], [-2.01, 1.16, 19.78], [-4.02, 2.32, 21.05], [-2.01, 1.16, 24.16], [-4.05, 0.01, 25.48], [-4.08, 2.29, 27.58], [-2.04, 1.21, 29.71], [-4.02, 6.97, 7.28], [-6.03, 5.81, 8.55], [-6.03, 5.81, 11.35], [-2.01, 3.48, 12.62], [-6.03, 5.81, 15.72], [-4.02, 4.64, 16.99], [-4.02, 4.64, 19.78], [-6.03, 5.81, 21.05], [-4.02, 4.64, 24.16], [-6.04, 3.5, 25.48], [-6.22, 6.23, 27.81], [-3.55, 4.29, 29.83], [-6.03, -3.48, 7.28], [-8.04, -4.64, 8.55], [-8.04, -4.64, 11.35], [-6.03, 3.48, 12.62], [-8.04, -4.64, 15.72], [-8.04, 4.64, 16.99], [-8.04, 4.64, 19.78], [-8.04, -4.64, 21.05], [-8.04, 4.64, 24.16], [-0.01, 0.01, 25.41], [-8.02, -4.53, 27.63], [-8.11, 4.72, 29.66], [-8.04, 0.01, 7.28], [-2.01, 5.81, 8.55], [-2.01, 5.81, 11.35], [-6.03, -3.48, 12.62], [-2.01, 5.81, 15.72], [-8.04, -2.32, 16.99], [-8.04, -2.32, 19.78], [-2.01, 5.81, 21.05], [-8.04, -2.32, 24.16], [-2.0, 3.49, 25.48], [-1.94, 5.9, 27.51], [-7.9, -2.63, 29.73], [-8.04, -6.96, 7.28], [-2.01, -1.15, 8.55], [-2.01, -1.16, 11.35], [-8.04, 0.0, 12.62], [-2.01, -1.16, 15.72], [-2.01, 8.13, 16.99], [-2.01, 8.13, 19.78], [-2.01, -1.16, 21.05], [-2.01, 8.13, 24.16], [-4.0, 6.96, 25.47], [-2.05, -1.04, 27.58], [-3.56, 7.91, 30.12], [-8.99, -1.78, 40.72], [-7.43, -1.07, 38.56], [-8.98, -1.78, 36.21], [-7.6, -1.08, 33.94], [-1.21, 5.17, 31.65], [-2.64, 2.77, 40.72], [-1.09, 3.49, 38.56], [-2.63, 2.77, 36.21], [-1.0, 3.4, 33.8], [-2.75, 2.71, 31.71], [-7.75, -4.46, 40.72], [-6.19, -3.75, 38.56], [-7.74, -4.46, 36.21], [-6.24, -3.82, 33.84], [-7.84, -4.6, 31.45], [-4.35, 0.36, 40.72], [-2.79, 1.08, 38.56], [-4.33, 0.36, 36.21], [-2.77, 0.89, 33.82], [-4.29, 0.32, 31.46], [-1.41, 0.1, 40.72], [-7.89, -6.16, 38.56], [-1.4, 0.09, 36.21], [-7.87, -6.19, 33.81], [-1.29, -0.21, 31.63], [-8.52, 3.31, 40.72], [-6.97, 4.02, 38.56], [-8.51, 3.31, 36.21], [-6.89, 4.09, 33.8], [-8.38, 3.17, 31.66], [-6.05, -2.05, 40.72], [-4.49, -1.34, 38.56], [-6.04, -2.05, 36.21], [-4.73, -1.23, 33.91], [-6.32, -2.07, 31.7], [-3.11, -2.32, 40.72], [-3.56, 8.85, 38.56], [-3.1, -2.32, 36.21], [-3.53, 8.84, 34.04], [-3.15, -2.15, 31.95], [-2.18, 7.87, 40.72], [-8.67, 1.61, 38.56], [-2.17, 7.86, 36.21], [-8.53, 1.72, 34.06], [-1.94, 7.85, 32.05], [-7.29, 0.63, 40.72], [-5.73, 1.34, 38.56], [-7.27, 0.63, 36.21], [-5.56, 1.47, 33.82], [-7.21, 0.58, 31.84], [-6.82, 5.72, 40.72], [-5.26, 6.43, 38.56], [-6.81, 5.72, 36.21], [-5.37, 6.45, 33.96], [-6.84, 5.94, 31.55], [-3.88, 5.45, 40.72], [-2.32, 6.17, 38.56], [-3.87, 5.45, 36.21], [-2.36, 6.08, 34.0], [-3.99, 5.75, 31.75], [-5.58, 3.04, 40.72], [-4.03, 3.75, 38.56], [-5.57, 3.04, 36.21], [-4.0, 3.82, 33.91], [-5.43, 3.21, 31.55]], "largest_force_eV_per_A": 0.072}, "notes_on_the_results": {"known_limit": "The crystals have begun to react or mix, which the values include, where atoms have lost at least half of their shortest bonds to their own crystal and are bonded to the other: 1 Se of InSe (from In to Ti). Against measurements of liquid metals on crystals with a gap, this method's works of separation did worse than predicting no change. They are those of ideal, clean faces, and can be many times the measured ones, above all on diamond, SiC and nitrides. Our DFT code often warns that a k-mesh, which is shifted off Γ, lacks the crystal's symmetry. For 107 bulk crystals with that warning, the HSE06 gaps were within 0.1 eV of VASP's. Its effect on the slabs is untested.", "warnings": ["The joined cell has rearranged, moving an atom of In in InSe by 2.4 Å, and another search could end elsewhere."]}, "run_times": ["structure search with the learned potential PET-MAD and D3 (149 atoms): 271 s on 16 vCPUs (Intel Xeon).", "r²SCAN+rVV10 potentials and edges of a bulk crystal in our DFT code (4 atoms): 8 s on 16 vCPUs (Intel Xeon).", "HSE06 band edges of a bulk crystal in our DFT code (4 atoms): 13 s on 16 vCPUs (AMD EPYC).", "r²SCAN+rVV10 relaxation of a slab in our DFT code, 3 runs (65 to 149 atoms): 75 to 647 s each on 16 vCPUs (Intel Xeon).", "r²SCAN+rVV10 single point of a slab in our DFT code (149 atoms): 255 s on 60 vCPUs (AMD EPYC).", "r²SCAN+rVV10 single point of a slab in our DFT code, 2 runs (65 to 84 atoms): 167 to 192 s each on 16 vCPUs (Intel Xeon)."]}